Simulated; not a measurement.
{"material": "P6₃/mmc V₂GaC(0001) on P4₂/nmc ZrO₂(001)", "family": "metals on semiconductors and insulators", "design": {"substrate": "ZrO2 P4_2/nmc", "film": "V2GaC", "fit": 1}, "method": "One abrupt interface between two stoichiometric slabs in vacuum, at 0 K, with the film strained to the substrate. Indices are on the axes of each space group's standard setting. Each crystal was relaxed beforehand in r²SCAN+rVV10 in VASP. The learned potential PET-MAD ranked its faces and endings, and with D3 chose the arrangement, and but for magnetic metals and some other magnets set the film's thinning and inner displacements and each slab's far face, which DFT holds as they are. r²SCAN+rVV10 in our DFT code (PAW, 480 eV, dipole correction) relaxed up to 6 Å on each side of the interface, and the same atoms of each slab alone, for up to three pairs of endings. The values are those of the pair with the highest work of separation less the cost of its two cuts, which is the potential's less what the bare slabs gain in DFT. Band edges are those of the unstrained bulk crystals in HSE06, plus any spin–orbit shift from r²SCAN in VASP, lined up by the atoms' potentials in each slab's middle, and followed to the interface along any field there.", "check_against_measurements": {"summary": "The barriers were compared with published measurements on 249 pairs, whatever face was measured and with a pair's two barriers related by its measured gap, and were 0.45 eV off for electrons and 0.53 for holes (root mean square), with the largest misses on wide gaps. Their differences between two substrates under one metal beat predicting none, though for electrons only narrowly without the gaps of over 5 eV, but those between two metals on one substrate didn't: they were 0.44 eV off against 0.38, though 70% of those measured at 0.2 eV or more had the right sign. The works were compared with those of 62 pairs, mostly from liquid drops on ceramics or glass and then raised by 28% (the median by which the solid metals' calculated surface energies exceed their liquids' measured surface tensions), and were 0.76 J/m² too high on average, most of all on nitrides, SiC and diamond, and their differences were worse than predicting none (1.04 against 0.54 J/m²). The dipole is unchecked. Where two metals' barriers were calculated to differ by 0.65 eV or more, the measured difference was typically a third of that, so a ranking of metals is the calculation's, and may not hold in real contacts. The 25 electron barriers that were calculated at 0.6 eV or less, with 1.5 eV or more for holes, were 0.5 eV too low on average. About a fifth of the library was added after this comparison: most of its magnets, ordered alloys and semimetals, every crystal of over 24 atoms, and those with Pr, Nd or a noble gas. Eleven electron barriers with those metals, seven of them Cr's, were then 0.77 eV off, or 0.43 without Cr on BN, which was 2.2 eV too low. Three more were stopped unfinished.", "properties": {"electron barrier": {"bar": "missed, with an error in a change of substrate of 0.63 eV, against a bar of 0.40 and 1.31 for predicting no change", "least_change_taken_as_resolved": "0.65 eV"}, "hole barrier": {"bar": "missed, with an error in a change of substrate of 0.80 eV, against a bar of 0.40 and 1.71 for predicting no change", "least_change_taken_as_resolved": "0.8 eV"}}, "failed": {"a barrier's change between two metals on one substrate": "an error of 0.44 eV, against a bar of 0.40 and 0.38 for predicting no change", "work of separation": "an error in a change of 1.04 J/m², against a bar of 0.45 and 0.54 for predicting no change"}}, "known_limit": "Against measurements of liquid metals on crystals with a gap, this method's works of separation did worse than predicting no change. They are those of ideal, clean faces, and can be many times the measured ones, above all on diamond, SiC and nitrides.", "warnings": ["Nothing tests how far the two crystals would react in time, or whether this interface could be grown. Other faces, endings or oxygen contents can give very different values."], "substrate": {"formula": "ZrO2", "space_group": "P4_2/nmc", "lattice_lengths_A": [3.596, 3.596, 5.201], "face": "(001)", "cells_in_the_ending": 1, "outer_planes_before_relaxing": "O, Zr at 1.0 Å, O at 2.1 Å, O at 2.6 Å", "on_the_relaxed_bare_face": "each element's outermost atom lies at a depth of 0.0 Å for O and 0.9 Å for Zr", "hse06_gap_eV": 5.69, "r2scan_rvv10_gap_without_spin_orbit_coupling_eV": 4.58, "spin_orbit_coupling_included": true, "bare_ionisation_energy_eV": 8.9, "bare_electron_affinity_eV": 3.2}, "film": {"formula": "V2GaC", "space_group": "P6_3/mmc", "lattice_lengths_A": [2.912, 2.912, 12.758], "face": "(0001)", "cells_in_the_ending": 1, "outer_planes_before_relaxing": "V, C at 1.1 Å, V at 2.2 Å", "on_the_relaxed_bare_face": "each element's outermost atom lies at a depth of 0.0 Å for V, 1.0 Å for C and 4.1 Å for Ga", "note": "The lattice lengths are the unstrained crystal's, and the bare levels the strained film's.", "bare_work_function_eV": 4.76}, "fit": "5 cells of V₂GaC(0001) on 3 of ZrO₂(001), with [1-100] along [110], in 38.8 Å² and 103 atoms; the film is strained by +4.8% and +0.8% in the plane and −2.2% along its normal", "values": {"electron_barrier_eV": 0.88, "hole_barrier_eV": 4.81, "work_of_separation_J_per_m2": 2.58, "shortest_distance_across_A": 2.01, "interface_dipole_eV": 0.68}, "standard_errors": {}, "definitions": {"electron_barrier_eV": "The substrate's conduction edge less the Fermi level.", "hole_barrier_eV": "The Fermi level less the substrate's valence edge.", "work_of_separation_J_per_m2": "The energy to part the interface into two relaxed slabs, with the film still strained.", "shortest_distance_across_A": "The shortest distance between an atom of the substrate and one of the film.", "interface_dipole_eV": "How far joining raises the film's levels against the substrate's, from where a common vacuum level puts them."}, "search": ["the learned potential PET-MAD, with D3's dispersion, relaxed 32 placings of 2 pairs of endings, and has a work of separation of 3.24 J/m² for this one", "ZrO₂ ends, before relaxing and in one cell of its face, in O, Zr at 1.0 Å, O at 2.1 Å, O at 2.6 Å", "V₂GaC ends, before relaxing and in one cell of its face, in V, C at 1.1 Å, V at 2.2 Å"], "other_endings": [], "bonding": "shortest distance across 2.01 Å (V–O, the film's atom first); contacts within 1.17 times their covalent radii and 0.7 Å of both atoms' shortest: V–O 20.6 per nm² at 2.01–2.30 Å, V–Zr 2.6 per nm² at 2.78 Å", "structure": {"cell_A": [[3.596, 3.596, 0.0], [-7.192, 3.596, 0.0], [0.0, 0.0, 43.2]], "symbols": "O Zr O O Zr O O Zr O O Zr O O Zr O O Zr O O Zr O O Zr O O Zr O O Zr O O Zr O O Zr O O Zr O O Zr O O Zr O O Zr O O Zr O O Zr O O Zr O O Zr O O Zr O Ga V C V Ga V C V Ga V C V Ga V C V Ga V C V Ga V C V Ga V C V Ga V C V Ga V C V Ga V C V", "substrate_atoms": 63, "positions_from_the_learned_potential_A": [[-1.82, 3.6, 6.84], [-1.81, 5.4, 7.79], [-3.61, 5.4, 8.73], [-1.81, 3.6, 9.46], [-3.61, 3.6, 10.43], [-3.6, 5.4, 11.44], [-1.8, 3.6, 12.04], [-1.8, 5.39, 13.05], [-3.6, 5.39, 14.09], [-1.8, 3.6, 14.61], [-3.6, 3.6, 15.65], [-3.6, 5.39, 16.69], [-1.8, 3.6, 17.21], [-1.8, 5.39, 18.25], [-3.58, 5.43, 19.35], [-1.81, 3.58, 19.82], [-3.6, 3.59, 20.83], [-3.67, 5.34, 21.94], [-1.73, 3.69, 22.37], [-1.97, 5.43, 23.43], [-3.8, 6.11, 24.44], [-5.41, 3.6, 6.84], [1.78, 1.8, 7.79], [-0.02, 1.81, 8.73], [-5.41, 3.6, 9.46], [3.58, 3.6, 10.43], [-0.01, 1.8, 11.44], [-5.4, 3.6, 12.04], [-5.39, 5.39, 13.05], [0.0, 1.8, 14.09], [-5.39, 3.6, 14.61], [0.0, 0.0, 15.65], [0.0, 1.8, 16.69], [-5.39, 3.6, 17.21], [-5.39, 5.39, 18.25], [0.0, 1.79, 19.34], [-5.38, 3.61, 19.8], [-3.6, 7.18, 20.8], [-0.0, 1.82, 21.9], [-5.5, 3.58, 22.35], [-5.41, 5.35, 23.32], [0.01, 1.93, 24.62], [1.78, 3.6, 6.84], [-1.81, 1.8, 7.79], [-3.61, 1.81, 8.73], [1.78, 3.6, 9.46], [-0.02, 3.6, 10.43], [-0.01, 5.4, 11.44], [1.8, 3.6, 12.04], [-1.8, 1.8, 13.05], [0.0, 5.39, 14.09], [1.8, 3.6, 14.61], [0.0, 3.6, 15.65], [0.0, 5.39, 16.69], [1.8, 3.6, 17.21], [-1.8, 1.8, 18.25], [-0.01, 5.38, 19.38], [1.79, 3.61, 19.8], [0.01, 3.66, 20.84], [-3.58, 1.87, 22.03], [1.79, 3.6, 22.34], [-1.71, 1.86, 23.22], [0.75, 4.71, 24.77], [0.78, 4.79, 36.36], [-0.89, 5.27, 34.31], [-0.41, 3.6, 33.25], [0.79, 4.8, 32.19], [-0.9, 5.32, 30.13], [0.8, 4.81, 28.1], [-0.45, 3.59, 27.08], [-0.78, 5.25, 25.98], [-4.97, 3.35, 36.36], [-6.65, 3.83, 34.31], [-2.57, 5.76, 33.25], [-4.96, 3.36, 32.19], [-6.63, 3.83, 30.12], [-4.97, 3.4, 28.01], [-2.53, 5.75, 26.98], [-6.61, 3.8, 25.87], [-2.1, 4.07, 36.36], [-3.77, 4.55, 34.31], [-3.29, 2.88, 33.25], [-2.08, 4.08, 32.19], [-3.78, 4.58, 30.12], [-2.1, 4.1, 28.05], [-3.29, 2.93, 27.0], [-3.73, 4.6, 25.87], [0.06, 1.91, 36.36], [-1.61, 2.4, 34.31], [-1.13, 0.72, 33.25], [0.07, 1.92, 32.19], [-1.59, 2.42, 30.13], [0.09, 1.88, 28.05], [-1.13, 0.69, 27.0], [-1.65, 2.34, 25.97], [-4.25, 6.22, 36.36], [1.26, 3.11, 34.31], [-5.45, 5.04, 33.25], [-4.24, 6.24, 32.19], [1.3, 3.11, 30.12], [-4.24, 6.24, 28.01], [-5.43, 5.05, 26.94], [1.13, 3.17, 26.01]], "relaxed_positions_A": [[-1.82, 3.6, 6.84], [-1.81, 5.4, 7.79], [-3.61, 5.4, 8.73], [-1.81, 3.6, 9.46], [-3.61, 3.6, 10.43], [-3.6, 5.4, 11.44], [-1.8, 3.6, 12.04], [-1.8, 5.39, 13.05], [-3.6, 5.39, 14.09], [-1.8, 3.6, 14.61], [-3.6, 3.6, 15.65], [-3.6, 5.39, 16.69], [-1.8, 3.6, 17.21], [-1.8, 5.39, 18.25], [-3.59, 5.4, 19.3], [-1.79, 3.6, 19.81], [-3.61, 3.6, 20.82], [-3.55, 5.34, 21.9], [-1.59, 3.65, 22.39], [-1.72, 5.41, 23.45], [-3.52, 5.99, 24.34], [-5.41, 3.6, 6.84], [1.78, 1.8, 7.79], [-0.02, 1.81, 8.73], [-5.41, 3.6, 9.46], [3.58, 3.6, 10.43], [-0.01, 1.8, 11.44], [-5.4, 3.6, 12.04], [-5.39, 5.39, 13.05], [0.0, 1.8, 14.09], [-5.39, 3.6, 14.61], [0.0, 0.0, 15.65], [0.0, 1.8, 16.69], [-5.39, 3.6, 17.21], [-5.39, 5.39, 18.25], [0.02, 1.84, 19.29], [-5.39, 3.59, 19.79], [-3.58, 7.15, 20.88], [0.06, 1.79, 21.87], [-5.4, 3.59, 22.38], [-5.31, 5.36, 23.4], [-0.02, 1.85, 24.61], [1.78, 3.6, 6.84], [-1.81, 1.8, 7.79], [-3.61, 1.81, 8.73], [1.78, 3.6, 9.46], [-0.02, 3.6, 10.43], [-0.01, 5.4, 11.44], [1.8, 3.6, 12.04], [-1.8, 1.8, 13.05], [0.0, 5.39, 14.09], [1.8, 3.6, 14.61], [0.0, 3.6, 15.65], [0.0, 5.39, 16.69], [1.8, 3.6, 17.21], [-1.8, 1.8, 18.25], [-0.0, 5.38, 19.3], [1.84, 3.63, 19.81], [0.03, 3.61, 20.84], [-3.47, 1.87, 21.93], [1.86, 3.58, 22.4], [-1.7, 1.84, 23.27], [0.5, 4.75, 24.69], [0.67, 4.72, 36.37], [-1.0, 5.21, 34.33], [-0.52, 3.54, 33.27], [0.68, 4.74, 32.2], [-0.99, 5.25, 30.15], [0.71, 4.73, 28.14], [-0.55, 3.51, 27.11], [-0.89, 5.17, 26.07], [-5.08, 3.28, 36.37], [-6.76, 3.77, 34.33], [-2.68, 5.69, 33.27], [-5.07, 3.3, 32.2], [-6.75, 3.77, 30.14], [-5.09, 3.34, 28.05], [-2.62, 5.69, 27.03], [-6.78, 3.71, 25.88], [-2.2, 4.0, 36.37], [-3.88, 4.49, 34.33], [-3.4, 2.82, 33.27], [-2.19, 4.02, 32.2], [-3.88, 4.52, 30.15], [-2.22, 4.03, 28.1], [-3.41, 2.88, 27.04], [-3.83, 4.61, 25.88], [-0.05, 1.85, 36.37], [-1.72, 2.33, 34.33], [-1.24, 0.66, 33.27], [-0.04, 1.86, 32.2], [-1.68, 2.36, 30.16], [-0.03, 1.83, 28.09], [-1.25, 0.61, 27.01], [-1.78, 2.28, 26.01], [-4.36, 6.16, 36.37], [1.15, 3.05, 34.33], [-5.55, 4.97, 33.27], [-4.35, 6.18, 32.2], [1.2, 3.04, 30.15], [-4.36, 6.16, 28.03], [-5.56, 4.96, 26.95], [1.01, 3.05, 25.99]], "largest_force_eV_per_A": 0.035}, "run_times": ["structure search with the learned potential PET-MAD and D3 (103 atoms): 200 s on 16 vCPUs (AMD EPYC).", "r²SCAN+rVV10 potentials and edges of a bulk crystal in our DFT code (6 atoms): 4 s on 16 vCPUs (AMD EPYC).", "HSE06 band edges of a bulk crystal in our DFT code (6 atoms): 6 s on 16 vCPUs (AMD EPYC).", "r²SCAN+rVV10 relaxation of a slab in our DFT code, 3 runs (40 to 103 atoms): 44 to 1,293 s each on 16 vCPUs (Intel Xeon).", "r²SCAN+rVV10 single point of a slab in our DFT code, 3 runs (40 to 103 atoms): 32 to 185 s each on 16 vCPUs (Intel Xeon)."]}